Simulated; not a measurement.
{"title": "Ordered monolayers of R–NH₂ (R = 1H,1H,2H,2H-perfluorodecyl) on bare Ru(0001)", "method": "Plane-wave PAW DFT in VASP 6.6.1, at 0 K with no vibrations. rev-vdW-DF2 relaxed the structures, and r²SCAN+rVV10, optB88-vdW and BEEF-vdW are single points on those. The three vdW-DFs use VASP's recommended PAW datasets at 500 eV, and r²SCAN+rVV10 harder ones at 600 eV. The single points have real-space projectors, a dipole correction and on a metal a finer mesh of k-points than the relaxations. Smearing is Gaussian, of 0.15 eV on a metal and otherwise 0.03, and energies are extrapolated to none. At each density, rigid molecules with extended chains were packed from random starts, the learned potential PET-MAD-S with D3 relaxed and varied the best of those, and DFT relaxed the lowest few. The free molecule is the lowest of up to four conformers, with its chain extended.", "known_errors": "This kind of calculation missed our marks against measured monolayers, each of which was compared at its measured density, or else at the one with the lowest energy per molecule. For 33 layers the change of work function was off by 0.5 to 0.6 eV (69 to 87%, by the functional), mostly too negative, which is about as poor as guessing one value. Only 8 of those were measured from a clean face, and there rev-vdW-DF2 was off by 0.4 eV (56%). The tilts of 22 were off by 23° (109%), mostly too large. The thicknesses of 13 were off by 18%, and the densities of 18 by 19%, both mostly too small. The energies are unchecked. A second, harder search of 55 random layers found a packing over 0.1 eV lower for 3 of them, by up to 0.3 eV (16%). It moved their changes of work function, which depend strongly on the packing, by about 0.14 eV (12%) on average, and by up to 1.6 eV. Finer k-points moved 16 layers' energies by at most 0.02 eV (0.3% on average). The layer is a perfect crystal with at most three molecules in its cell, on a flat face. So small a cell can space the heads unevenly, which overstates a layer's crowding. A real layer has disordered chains, domains and pinholes, and may rebuild the face, as thiolates do on Cu, Ag and Au by binding adatoms. The search started from the stated form of the head, with acidic protons free to move, so another form may be lower. No barrier to forming the layer, or to its falling apart, was calculated. The energies leave out the entropy that a gas loses on binding, and any solvent, so they don't by themselves say which density forms. ", "face": {"name": "bare Ru(0001)", "made": "The slab was cut from the bulk crystal, with 4 atomic layers. The lowest 2 are held at the bulk's places. It keeps the lattice constants of r²SCAN+rVV10, and was relaxed again in each layer's own cell."}, "molecule": {"formula": "C₁₀H₆F₁₇N", "smiles": "NCCC(F)(F)C(F)(F)C(F)(F)C(F)(F)C(F)(F)C(F)(F)C(F)(F)C(F)(F)F", "R": "1H,1H,2H,2H-perfluorodecyl"}, "equation": "R–NH₂ → RNH₂*", "notation": "* marks what is on the face, and a negative energy is downhill from the clean face and the gas. A tilt is from the face's normal, and the thickness runs from the clean face's highest atom to each molecule's highest, both other than H, and is averaged over the cell's molecules. The change of work function is that of the vacuum level over the face, against that under the slab.", "layers": [{"molecules_per_nm²": 3.17, "area_per_molecule_Å²": 31.5, "molecules_in_the_cell": 2, "k_points": "4×8", "energy_of_the_equation_per_molecule_eV": {"rev-vdW-DF2": -1.84, "r²SCAN+rVV10": -2.11, "optB88-vdW": -2.26, "BEEF-vdW": -1.67}, "energy_per_area_in_rev-vdW-DF2_eV_per_nm²": -5.9, "change_of_work_function_eV": {"rev-vdW-DF2": -1.43, "r²SCAN+rVV10": -1.46, "optB88-vdW": -1.42, "BEEF-vdW": -1.3}, "work_function_of_the_clean_slab_eV": {"rev-vdW-DF2": 5.35, "r²SCAN+rVV10": 5.18, "optB88-vdW": 5.32, "BEEF-vdW": 5.24}, "tilt_of_each_tail_degrees": [35, 35], "thickness_Å": 13.7, "gauche_bonds_within_the_cell's_tails": 0, "each_molecule's_bonds_to_the_face_Å": ["N–Ru 2.22", "N–Ru 2.23"], "packings_relaxed_with_the_potential": 80, "DFT's_other_packings_above_it_eV_per_molecule": [0.01, 0.1]}, {"molecules_per_nm²": 2.65, "area_per_molecule_Å²": 37.8, "molecules_in_the_cell": 1, "k_points": "6×8", "energy_of_the_equation_per_molecule_eV": {"rev-vdW-DF2": -1.94, "r²SCAN+rVV10": -2.21, "optB88-vdW": -2.4, "BEEF-vdW": -1.73}, "energy_per_area_in_rev-vdW-DF2_eV_per_nm²": -5.1, "change_of_work_function_eV": {"rev-vdW-DF2": -1.29, "r²SCAN+rVV10": -1.32, "optB88-vdW": -1.28, "BEEF-vdW": -1.19}, "work_function_of_the_clean_slab_eV": {"rev-vdW-DF2": 5.35, "r²SCAN+rVV10": 5.18, "optB88-vdW": 5.33, "BEEF-vdW": 5.24}, "tilt_of_each_tail_degrees": [50], "thickness_Å": 11.5, "gauche_bonds_within_the_cell's_tails": 0, "each_molecule's_bonds_to_the_face_Å": ["N–Ru 2.23"], "packings_relaxed_with_the_potential": 70, "DFT's_other_packings_above_it_eV_per_molecule": [0.03, 0.07]}, {"molecules_per_nm²": 2.27, "area_per_molecule_Å²": 44.1, "molecules_in_the_cell": 1, "k_points": "7×7", "energy_of_the_equation_per_molecule_eV": {"rev-vdW-DF2": -1.92, "r²SCAN+rVV10": -2.23, "optB88-vdW": -2.35, "BEEF-vdW": -1.64}, "energy_per_area_in_rev-vdW-DF2_eV_per_nm²": -4.4, "change_of_work_function_eV": {"rev-vdW-DF2": -1.08, "r²SCAN+rVV10": -1.1, "optB88-vdW": -1.07, "BEEF-vdW": -0.98}, "work_function_of_the_clean_slab_eV": {"rev-vdW-DF2": 5.34, "r²SCAN+rVV10": 5.16, "optB88-vdW": 5.32, "BEEF-vdW": 5.23}, "tilt_of_each_tail_degrees": [57], "thickness_Å": 10.2, "gauche_bonds_within_the_cell's_tails": 0, "each_molecule's_bonds_to_the_face_Å": ["N–Ru 2.22"], "packings_relaxed_with_the_potential": 60, "DFT's_other_packings_above_it_eV_per_molecule": [0.01, 0.09]}], "between_the_densities": {"molecules_per_nm²_with_the_lowest_energy_per_molecule": {"rev-vdW-DF2": 2.65, "r²SCAN+rVV10": 2.27, "optB88-vdW": 2.65, "BEEF-vdW": 2.65}, "one_density_is_within_0.05_eV_of_the_lowest_in_every_method": true, "energy_of_each_added_molecule_eV": {"from 2.27 to 2.65 per nm²": {"rev-vdW-DF2": -2.1, "r²SCAN+rVV10": -2.1, "optB88-vdW": -2.7, "BEEF-vdW": -2.3}, "from 2.65 to 3.17 per nm²": {"rev-vdW-DF2": -1.4, "r²SCAN+rVV10": -1.6, "optB88-vdW": -1.6, "BEEF-vdW": -1.4}}, "note": "An added molecule's energy is a small difference between two layers, which magnifies their errors several times."}, "structure_of_one_layer": {"molecules_per_nm²": 3.17, "cell_Å": [[1.348, 11.678, 0.0], [-5.394, 0.0, 0.0], [0.0, 0.0, 42.0]], "atoms_Å": ["Ru -2.70 1.56 1.00 held", "Ru -1.35 0.78 3.13 held", "Ru -2.70 1.56 5.25", "Ru -1.36 0.77 7.33", "Ru -4.05 3.89 1.00 held", "Ru -2.70 3.11 3.13 held", "Ru -4.04 3.89 5.27", "Ru -2.70 3.12 7.32", "Ru 0.00 1.56 1.00 held", "Ru -4.05 0.78 3.13 held", "Ru 0.00 1.55 5.26", "Ru -4.03 0.76 7.33", "Ru -1.35 3.89 1.00 held", "Ru 0.00 3.11 3.13 held", "Ru -1.35 3.89 5.27", "Ru -0.00 3.11 7.39", "Ru -2.70 6.23 1.00 held", "Ru -1.35 5.45 3.13 held", "Ru -2.69 6.23 5.27", "Ru -1.34 5.46 7.32", "Ru -4.05 8.56 1.00 held", "Ru -2.70 7.79 3.13 held", "Ru -4.04 8.56 5.27", "Ru -2.69 7.79 7.40", "Ru 0.00 6.23 1.00 held", "Ru -4.05 5.45 3.13 held", "Ru 0.00 6.23 5.24", "Ru -4.05 5.46 7.32", "Ru -1.35 8.56 1.00 held", "Ru 0.00 7.79 3.13 held", "Ru -1.34 8.56 5.26", "Ru -0.00 7.77 7.32", "Ru -2.70 10.90 1.00 held", "Ru -1.35 10.12 3.13 held", "Ru -2.70 10.90 5.25", "Ru -1.33 10.14 7.32", "Ru 0.00 10.90 1.00 held", "Ru -4.05 10.12 3.13 held", "Ru 0.00 10.90 5.27", "Ru -4.06 10.15 7.33", "N -5.28 3.11 9.61", "C -6.53 2.99 10.39", "C -6.36 3.18 11.90", "C -6.05 4.60 12.32", "F -6.92 5.49 11.72", "F -4.76 4.98 11.93", "C -6.14 4.79 13.86", "F -7.46 4.60 14.21", "F -5.39 3.81 14.45", "C -5.66 6.16 14.45", "F -4.30 6.17 14.47", "F -6.08 7.18 13.63", "C -6.22 6.43 15.89", "F -7.49 6.90 15.76", "F -6.26 5.25 16.58", "C -5.39 7.45 16.74", "F -5.00 8.48 15.93", "F -4.29 6.81 17.22", "C -6.20 8.04 17.95", "F -6.83 7.01 18.59", "F -7.14 8.91 17.46", "C -5.33 8.81 19.00", "F -4.47 7.94 19.61", "F -4.60 9.77 18.35", "C -6.15 9.52 20.13", "F -6.84 8.61 20.85", "F -5.27 10.14 20.95", "F -7.00 10.44 19.64", "H -4.63 2.34 9.83", "H -4.80 4.00 9.80", "H -6.95 1.99 10.19", "H -7.25 3.73 9.98", "H -7.31 2.90 12.39", "H -5.59 2.51 12.31", "N -2.82 7.86 9.62", "C -2.03 8.87 10.36", "C -2.63 9.20 11.73", "C -1.84 10.30 12.41", "F -1.78 11.43 11.61", "F -0.53 9.90 12.63", "C -2.44 10.73 13.79", "F -3.64 11.35 13.52", "F -2.69 9.59 14.51", "C -1.57 11.69 14.67", "F -0.50 11.00 15.15", "F -1.13 12.71 13.87", "C -2.34 12.31 15.89", "F -3.30 13.16 15.42", "F -2.95 11.29 16.57", "C -1.42 13.11 16.89", "F -0.65 13.97 16.16", "F -0.61 12.22 17.54", "C -2.22 13.93 17.96", "F -3.21 13.15 18.47", "F -2.78 15.01 17.33", "C -1.34 14.45 19.14", "F -1.00 13.40 19.94", "F -0.20 15.01 18.64", "C -2.02 15.53 20.04", "F -3.22 15.08 20.50", "F -1.22 15.78 21.10", "F -2.21 16.68 19.37", "H -3.83 8.03 9.74", "H -2.62 6.91 9.96", "H -2.00 9.79 9.74", "H -0.99 8.50 10.44", "H -3.66 9.56 11.62", "H -2.64 8.32 12.39"]}, "run_times": ["rev-vdW-DF2 relaxation of a molecule in VASP, with the learned potential PET-MAD-S choosing the steps, 2 runs (34 atoms): 573 to 950 s each on 32 vCPUs (AMD EPYC, Intel Xeon).", "single points of a molecule in VASP, in rev-vdW-DF2, optB88-vdW, BEEF-vdW (34 atoms): 1,063 s on 32 vCPUs (AMD EPYC).", "single points of a molecule in VASP, in r²SCAN+rVV10 (34 atoms): 461 s on 32 vCPUs (AMD EPYC).", "search over packings with the learned potential PET-MAD-S and D3 (108 atoms): 578 s on 32 vCPUs (AMD EPYC).", "rev-vdW-DF2 relaxation in VASP, with the learned potential PET-MAD-S choosing the steps, 9 runs (58 to 108 atoms): 2,247 to 13,379 s each on 32 vCPUs (AMD EPYC, Intel Xeon).", "rev-vdW-DF2 relaxation in VASP, with the learned potential PET-MAD-S choosing the steps, 7 runs (24 to 40 atoms): 1,198 to 13,200 s each on 16 vCPUs (AMD EPYC).", "single points in VASP, in rev-vdW-DF2, optB88-vdW, BEEF-vdW, 4 runs (58 to 108 atoms): 2,686 to 13,251 s each on 32 vCPUs (AMD EPYC, Intel Xeon).", "single points in VASP, in rev-vdW-DF2, optB88-vdW, BEEF-vdW, 4 runs (24 to 40 atoms): 4,356 to 14,308 s each on 16 vCPUs (AMD EPYC).", "single points in VASP, in r²SCAN+rVV10, 6 runs (24 to 108 atoms): 5,144 to 15,497 s each on 32 vCPUs (AMD EPYC, Intel Xeon).", "single points in VASP, in rev-vdW-DF2, with spin, 3 runs (58 to 108 atoms): 870 to 2,633 s each on 32 vCPUs (AMD EPYC).", "search over packings with the learned potential PET-MAD-S and D3, 2 runs (58 to 62 atoms): 326 to 368 s each on 16 vCPUs (Intel Xeon)."]}